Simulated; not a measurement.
{"film": "amorphous InGaZnO₄", "defect": "one added O", "series": "Added O atoms in amorphous InGaZnO₄, from site to site", "method": "Plane-wave PAW DFT in our DFT code, at the one k-point (¼, ¼, ¼) and at the film's own fixed lattice. r²SCAN found the structures, with the middle of a smooth cutoff at 330 eV in the searches and then at 540 eV. HSE06, DD-PBE0 and HISS are single points at those structures, at 510 eV. DD-PBE0 has 1/ε∞ = 0.276 of exact exchange, by the film's calculated ε∞, and HISS is a double range-separated hybrid. An even number of electrons was relaxed without spin, and then tested for a lower magnetic state in r²SCAN, but in the hybrids only at a peroxide's saddles with a narrow gap. \"HSE06, relaxed\" is no single point, but has each structure converged again in HSE06. At each charge DFT relaxed starting structures about the site. Where a first round of those gave a form of the wanted sort, with an even number of electrons, a learned potential proposed more. The lowest form of that sort was taken, which needn't be the lowest in the cell. Where hops were searched, it then settled, step by step, into any lower minimum that it reaches with its charge kept, either over less than 0.2 eV or, if that minimum is no hop away, by a way no higher than its lowest hop. The film wasn't annealed about it. At −2 the added O is an oxide ion like the rest, and is taken to be the one that is left over when all O are matched to the perfect film's sites by the least movement. At 0 two O are bonded, as a peroxide. The first starts lay within about 3.5 Å of the chosen O, and were followed wherever they relaxed to. The charge −1, which has one hole within 4.2 Å of the added O, was searched from their forms. A single hole counts as trapped if two atoms have at least 0.45 of its spin in r²SCAN, by Hirshfeld's moments. r²SCAN tends to spread a hole, and to distort the film too little about it. It may find none where a hybrid would, and the hybrids' single points may bind one too weakly. That, or a missed form, would make the correlation energy U too low. So a hole was also relaxed in HSE06 directly, with the metals pushed back from one O near the defect, and the spin set there. It began from r²SCAN's lowest minimum, or from the form with no hole, and r²SCAN's starts may include its result. In \"HSE06, relaxed\", levels and comparisons between sites take the lower of the two forms, unless that hole went over 4.2 Å away. Where it's over 0.1 eV the lower, those comparisons leave out the other methods' values that involve this charge, as a film's means always do. They leave out those values in every method where HSE06's hole didn't stay at the defect, and r²SCAN's lies over 0.2 eV above one that spread or went elsewhere. A hop moves the defect by over 1.5 Å, or changes which anions are bonded to each other. It keeps its charge all the way, and in r²SCAN has a barrier back of at least 0.15 eV. Ways on which the charge leaves for a band weren't aimed at, and don't count. An oxide ion often moves by pushing on the next, so any O within 3 Å of it may make that move. But where the spare's own place moves no more than 1.5 Å, it's called a rearrangement, and isn't ranked among the ion's hops. A peroxide's paths were searched without spin, so a lower one on which its two holes part would be missed. A hop's barrier is r²SCAN's highest saddle over the start, with no zero-point energy or correction for images. Where it has several, those within 0.1 eV of that one were tested too, and some lower ones, as where its prefactor is large. So was every saddle at which a peroxide's bond is over 1.6 Å long, or shared with a third O, as the hybrids raise those. Its rate adds the waiting time over any of them that lengthens the wait by a quarter or more in some method. An untested one may still be the slowest. A rate is along that one way, and counts no time in any minimum but the start. A hop's end may fall further. A single hop may be undone, so these aren't the activation energies of diffusion. Climbing-image nudged elastic bands (NEBs) ran towards the likeliest neighbouring minima. A saddle was sought at each hump, and any that converged was relaxed down both sides, until saddles, or NEBs with no hump, joined the two ends, or a few rounds had run. The lowest hops found are given, with each sort of end in turn. Rates are from harmonic transition-state theory with quantum modes and no thermal expansion, times Skodje and Truhlar's tunnelling factor for a parabolic barrier. A prefactor is one saddle's rate divided by exp(−barrier/kT), so it includes the zero-point energy, which the barrier leaves out. Every method's rate has r²SCAN's prefactor, in which any other mode within 15 cm⁻¹ of zero counts as 15. The modes are the whole cell's, at the lower cutoff. Structures and charges are r²SCAN's. A way that was still unjoined after a few rounds of NEBs was dropped, unless those put it under every joined hop, in which case more were run. In, Ga and Zn count as bonded to O, F or N within 2.65, 2.35 and 2.5 Å, and to Cl within 0.35 more. Two anions are bonded within 2.1 Å, or 2.3 with Cl. A metal's count of O leaves out an added O₂. Its bond to O is broken or made if it passes that length by 0.15 Å on both sides.", "film's_making": "The film is modelled by 8 cubic, periodic and stoichiometric cells of 168 atoms, with no surface and no hydrogen of their own. A learned potential cooled each from a melt, at 10 K/ps from 1,900 to 700 K, at no pressure. r²SCAN relaxed the cells to zero pressure, though a cube keeps a shear stress of about 1 GPa, and aged them: it put a vacancy (neutral, and +2) or a proton at each O, or a hydride beside each metal atom, relaxed, undid that and relaxed again, and kept any form that was over 0.04 eV lower with no O–O or metal–metal bond. A wider search can still find lower ones. A sputtered or ALD film isn't made so, and its structure may differ.", "known_errors": "At 14 sites of seven such defects in two compositions, r²SCAN's search was repeated with about twice the starts and paths. Two, of F and Cl in an O's place, found lower starts and hadn't ended. Of the others' 14 lowest barriers, eight stayed within 0.05 eV, and six fell, by 3 to 23%, so a lower hop is often missed. Converged again in cells four times as large, in r²SCAN at the lower cutoff, 13 barriers moved by 0.06 eV (root mean square; 4% of their mean), and one of them by about 20%. Another, which moves 26 atoms, didn't converge there. At the same structures, 94 r²SCAN barriers, none of them O₂'s, differed in VASP by 0.05 eV (root mean square; 4% of their mean), and the oxide ion's by 9%. Against the RPA at the same structures, 131 barriers of F, Cl, N₂ and the oxide ion differed by 8% in r²SCAN, 4% in HSE06, 5% in DD-PBE0 and 14% in HISS (root mean squares, over their mean of 1.3 eV). But 31 of a peroxide were on average 5% under the RPA's in r²SCAN, and 28% over it in HSE06, 33% in DD-PBE0 and 55% in HISS. These defects' prefactors weren't tested, and nor was the harmonic approximation.", "lab_check": "We know of no measured barrier or rate that is surely this defect's, so these values are unchecked.", "cell": {"atoms": "In24 Ga24 Zn24 O96", "side_Å": 12.93, "film's_density_g/cm³": 5.84}, "site": "cell 1, site 98, an O that was chosen at random, apart from its cell's others", "charges": [{"charge": "−2", "start": {"it_is": "an oxide ion", "its_anions": [{"atom": "O", "its_metals_(and_how_many_O_each_has)": "Ga at 1.87 Å (4 O), In at 2.11 Å (5 O), In at 2.11 Å (5 O)", "Bader_charge_e": -1.29}]}, "other_charges'_lowest_forms,_with_electrons_at_the_conduction_edge": {"0": {"away_Å": 8.0, "over_this_start,_with_that_move_but_no_barrier_eV": {"r²SCAN": 2.13, "HSE06": 2.53, "DD-PBE0": 3.36, "HISS": 3.46, "HSE06, relaxed": 2.57}}, "−1": {"away_Å": 0.2, "over_this_start,_with_that_move_but_no_barrier_eV": {"r²SCAN": 1.23, "HSE06": 1.63, "DD-PBE0": 2.05, "HISS": 2.14, "HSE06, relaxed": 1.64}}}, "search": "43 relaxations at neighbouring places, 36 NEBs and 40 saddles, some of which may be the same", "hops": [{"hop": "the spare oxide ion moves on", "the_spare's_place_moves,_whichever_O_takes_it,_by_Å": 1.61, "saddles_on_the_way": 2, "film's_change": {"furthest_move": "O by 1.61 Å", "move_over_0.5_Å": "8 O, 2 Zn and 2 In", "bonds_broken": "2 In–O and 7 Zn–O", "bonds_made": "3 In–O, 1 Ga–O and 4 Zn–O"}, "saddle": {"its_unstable_mode_moves_most": "O", "moving_O's_metals": "Ga at 1.80 Å (4 O), In at 2.04 Å (5 O)", "atoms_within_3.5_Å_of_the_moving_O_xyz": "O 0.00 0.00 0.00; Ga 0.06 0.47 1.74; In 1.60 -0.11 -1.26; Zn 1.13 -2.15 1.16; O -1.71 1.11 1.89; O 2.54 -1.34 0.15; O 1.74 1.05 2.15; O 0.18 -1.12 2.81; O 0.96 1.53 -2.48; O 0.59 -1.61 -2.60; O -0.10 -3.13 -0.03; O 0.18 3.26 0.57", "imaginary_wavenumber_cm⁻¹": 90}, "end": {"it_is": "an oxide ion", "its_anions": [{"atom": "O", "its_metals_(and_how_many_O_each_has)": "Ga at 1.85 Å (4 O), Zn at 2.00 Å (4 O), In at 2.12 Å (5 O)", "Bader_charge_e": -1.29}]}, "end_over_the_start_eV": {"r²SCAN": 0.73, "HSE06": 0.76, "DD-PBE0": 0.77, "HISS": 0.77, "HSE06, relaxed": 0.75}, "barrier_eV": {"r²SCAN": 0.99, "HSE06": 1.0, "DD-PBE0": 1.01, "HISS": 1.03, "HSE06, relaxed": 1.0}, "barrier's_range_across_methods": {"eV": 0.04, "percent_of_their_mean": 4}, "repeats": [{"method": "Exact exchange with RPA correlation in our DFT code, on r²SCAN's orbitals, with a screening cutoff of 200 eV and at the same k-point and structures. The program warns of so coarse a mesh, but in one InGaZnO₄ cell a 2×2×2 one moved a level and two barriers of vacancies or H by under 0.01 eV (about 1% of a barrier).", "barrier_eV": 1.07}], "zero-point_change_eV": 0.0, "rates": {"100 °C": {"prefactor_THz": 20.0, "log10_of_the_rate_per_second": {"r²SCAN": -0.1, "HSE06": -0.2, "DD-PBE0": -0.4, "HISS": -0.7, "HSE06, relaxed": -0.2}, "range_in_decades": 0.6}, "250 °C": {"prefactor_THz": 21.0, "log10_of_the_rate_per_second": {"r²SCAN": 3.8, "HSE06": 3.7, "DD-PBE0": 3.6, "HISS": 3.4, "HSE06, relaxed": 3.7}, "range_in_decades": 0.4}, "400 °C": {"prefactor_THz": 22.0, "log10_of_the_rate_per_second": {"r²SCAN": 5.9, "HSE06": 5.9, "DD-PBE0": 5.8, "HISS": 5.6, "HSE06, relaxed": 5.8}, "range_in_decades": 0.3}}}, {"hop": "the spare oxide ion moves on", "the_spare's_place_moves,_whichever_O_takes_it,_by_Å": 3.47, "saddles_on_the_way": 6, "film's_change": {"furthest_move": "O by 2.59 Å", "move_over_0.5_Å": "8 O, 3 In, 3 Zn and 1 Ga", "bonds_broken": "5 In–O, 1 Ga–O and 4 Zn–O", "bonds_made": "7 In–O, 3 Ga–O and 4 Zn–O"}, "saddle": {"its_unstable_mode_moves_most": "O", "moving_O's_metals": "In at 1.98 Å (5 O), In at 1.99 Å (5 O)", "atoms_within_3.5_Å_of_the_moving_O_xyz": "O 0.00 0.00 0.00; In -1.90 0.02 0.57; In 1.39 0.24 -1.41; O 0.76 0.45 2.35; Ga 0.17 2.00 1.55; O 0.56 2.23 -1.67; O -2.23 0.85 -1.55; O -1.65 1.98 1.35; O -1.60 -1.93 1.71; O 3.01 0.66 -0.18; O 1.04 -1.55 -2.53; Ga -1.03 1.92 -2.40; Ga 0.12 -2.35 2.32; O 1.84 -2.08 1.92", "imaginary_wavenumber_cm⁻¹": 133}, "end": {"it_is": "an oxide ion", "its_anions": [{"atom": "O", "its_metals_(and_how_many_O_each_has)": "Ga at 1.89 Å (5 O), In at 2.08 Å (6 O), In at 2.21 Å (6 O)", "Bader_charge_e": -1.29}]}, "end_over_the_start_eV": {"r²SCAN": 1.12, "HSE06": 1.19, "DD-PBE0": 1.2, "HISS": 1.29, "HSE06, relaxed": 1.19}, "barrier_eV": {"r²SCAN": 1.28, "HSE06": 1.35, "DD-PBE0": 1.35, "HISS": 1.42, "HSE06, relaxed": 1.35}, "barrier's_range_across_methods": {"eV": 0.14, "percent_of_their_mean": 10}, "zero-point_change_eV": -0.01, "rates": {"100 °C": {"prefactor_THz": 4.9, "log10_of_the_rate_per_second": {"r²SCAN": -4.6, "HSE06": -5.5, "DD-PBE0": -5.6, "HISS": -6.4, "HSE06, relaxed": -5.6}, "range_in_decades": 1.8}, "250 °C": {"prefactor_THz": 5.0, "log10_of_the_rate_per_second": {"r²SCAN": 0.4, "HSE06": -0.3, "DD-PBE0": -0.3, "HISS": -0.9, "HSE06, relaxed": -0.3}, "range_in_decades": 1.3}, "400 °C": {"prefactor_THz": 5.0, "log10_of_the_rate_per_second": {"r²SCAN": 3.1, "HSE06": 2.6, "DD-PBE0": 2.6, "HISS": 2.1, "HSE06, relaxed": 2.6}, "range_in_decades": 1.0}}, "notes": ["Much of the cell rearranges on the way, so its barrier and prefactor may depend strongly on the cell's size."]}], "barriers_of_the_other_hops_that_were_found,_in_r²SCAN_at_the_lower_cutoff_eV": [1.42, 1.58], "notes": ["While its hops were searched, it settled 0.07 eV under the first search's lowest form, in r²SCAN, and they start from there."]}, {"charge": "0", "start": {"it_is": "a peroxide ion", "bonds": ["O–O at 1.499 Å"], "its_anions": [{"atom": "O", "its_metals_(and_how_many_O_each_has)": "Zn at 1.98 Å (5 O), In at 2.31 Å (6 O)", "Bader_charge_e": -0.67}, {"atom": "O", "its_metals_(and_how_many_O_each_has)": "Ga at 1.87 Å (4 O), In at 2.32 Å (6 O), In at 2.55 Å (6 O)", "Bader_charge_e": -0.77}]}, "other_charges'_lowest_forms,_with_electrons_at_the_conduction_edge": {"−1": {"away_Å": 7.9, "over_this_start,_with_that_move_but_no_barrier_eV": {"r²SCAN": -0.9, "HSE06": -0.91, "DD-PBE0": -1.31, "HISS": -1.32, "HSE06, relaxed": -0.93}}, "−2": {"away_Å": 8.0, "over_this_start,_with_that_move_but_no_barrier_eV": {"r²SCAN": -2.13, "HSE06": -2.53, "DD-PBE0": -3.36, "HISS": -3.46, "HSE06, relaxed": -2.57}}}, "search": "36 relaxations at neighbouring places, 26 NEBs and 35 saddles, some of which may be the same", "hops": [{"hop": "the O–O bond passes to another pair of O", "saddles_on_the_way": 2, "film's_change": {"furthest_move": "O by 1.97 Å", "move_over_0.5_Å": "3 O", "bonds_broken": "1 In–O and 1 Zn–O", "bonds_made": "1 In–O and 1 Zn–O"}, "saddle": {"its_unstable_mode_moves_most": "O", "bonds": ["O–O at 1.947 Å", "O–O at 1.874 Å"], "its_anions": [{"atom": "O", "its_metals_(and_how_many_O_each_has)": "Zn at 2.04 Å (5 O), In at 2.12 Å (6 O), In at 2.15 Å (6 O)", "Bader_charge_e": -1.05}, {"atom": "O", "its_metals_(and_how_many_O_each_has)": "In at 2.14 Å (6 O), In at 2.35 Å (6 O)", "Bader_charge_e": -0.66}, {"atom": "O", "its_metals_(and_how_many_O_each_has)": "Ga at 1.84 Å (4 O), Zn at 2.08 Å (5 O), In at 2.19 Å (6 O)", "Bader_charge_e": -1.04}], "moving_O's_metals": "In at 2.14 Å (6 O), In at 2.35 Å (6 O)", "atoms_within_3.5_Å_of_the_moving_O_xyz": "O 0.00 0.00 0.00; O -0.68 1.63 0.62; O 0.91 -1.71 -0.16; In 1.58 -0.38 1.39; In 0.10 -0.12 -2.34; Ga -1.53 2.09 -0.94; O -1.22 -1.73 -2.04; O 0.81 1.83 -2.19; O 2.96 0.63 0.19; In -0.73 -3.04 -0.36; O 0.98 1.24 2.72; O -1.94 0.96 -2.31; Zn -2.33 1.26 1.83; Zn 2.34 1.96 -1.03", "imaginary_wavenumber_cm⁻¹": 315}, "end": {"it_is": "a peroxide ion", "bonds": ["O–O at 1.512 Å"], "its_anions": [{"atom": "O", "its_metals_(and_how_many_O_each_has)": "Zn at 2.10 Å (5 O), In at 2.15 Å (6 O), In at 2.33 Å (6 O)", "Bader_charge_e": -0.75}, {"atom": "O", "its_metals_(and_how_many_O_each_has)": "In at 2.11 Å (6 O), In at 2.26 Å (6 O)", "Bader_charge_e": -0.69}]}, "end_over_the_start_eV": {"r²SCAN": 0.14, "HSE06": 0.08, "DD-PBE0": 0.06, "HISS": 0.0}, "barrier_eV": {"r²SCAN": 0.72, "HSE06": 1.05, "DD-PBE0": 1.1, "HISS": 1.31, "HSE06, relaxed": 1.05}, "barrier's_range_across_methods": {"eV": 0.59, "percent_of_their_mean": 57}, "repeats": [{"method": "Exact exchange with RPA correlation in our DFT code, on r²SCAN's orbitals, with a screening cutoff of 200 eV and at the same k-point and structures. The program warns of so coarse a mesh, but in one InGaZnO₄ cell a 2×2×2 one moved a level and two barriers of vacancies or H by under 0.01 eV (about 1% of a barrier).", "barrier_eV": 0.75}], "zero-point_change_eV": -0.03, "rates": {"100 °C": {"prefactor_THz": 8.5, "log10_of_the_rate_per_second": {"r²SCAN": 3.3, "HSE06": -1.2, "DD-PBE0": -1.9, "HISS": -4.8, "HSE06, relaxed": -1.2}, "range_in_decades": 8.0}, "250 °C": {"prefactor_THz": 7.3, "log10_of_the_rate_per_second": {"r²SCAN": 6.0, "HSE06": 2.8, "DD-PBE0": 2.3, "HISS": 0.3, "HSE06, relaxed": 2.8}, "range_in_decades": 5.7}, "400 °C": {"prefactor_THz": 6.9, "log10_of_the_rate_per_second": {"r²SCAN": 7.5, "HSE06": 5.0, "DD-PBE0": 4.6, "HISS": 3.0, "HSE06, relaxed": 5.0}, "range_in_decades": 4.4}}, "notes": ["At the end, relaxing in HSE06 led to another structure, with a move of 0.5 Å, so that has no value."]}], "barriers_of_the_other_hops_that_were_found,_in_r²SCAN_at_the_lower_cutoff_eV": [0.92, 1.61, 1.72, 1.85, 1.97], "notes": ["r²SCAN's search also met a minimum 0.15 eV under the start, with the defect 3.3 Å away and 4 of the atoms moved by over 0.5 Å.", "In r²SCAN, HSE06, DD-PBE0, HISS and relaxed HSE06, another charge's lowest form lies under the top of every hop that was found, so it may sooner change its charge in a film that has free electrons. Doing so in place may take more."]}], "note_on_the_runs": "A run of rough relaxations has up to four, with the time of all and the steps of the longest.", "run_times": ["rough r²SCAN relaxations of a search, in our DFT code, 21 runs (169 atoms): 225 to 2,786 s each on 4 vCPUs (AMD EPYC, AMD EPYC 9755, Intel Xeon).", "rough r²SCAN bands, with their saddles and descents, in our DFT code, 62 runs (169 atoms): 278 to 7,866 s each on 4 vCPUs (AMD EPYC, AMD EPYC 9755, Intel Xeon).", "r²SCAN saddle search and single point, in our DFT code, 3 runs (169 atoms): 390 to 694 s each on 8 vCPUs (AMD EPYC 9755, Intel Xeon).", "single points in HSE06, DD-PBE0, HISS, with the search for lower states, in our DFT code, 6 runs (169 atoms): 40 to 59 s each on one H100.", "HSE06 saddle search and single point, in our DFT code, 3 runs (169 atoms): 28 to 35 s each on one H100.", "r²SCAN relaxation and single point, in our DFT code, 3 runs (169 atoms): 212 to 261 s each on 8 vCPUs (AMD EPYC, Intel Xeon).", "HSE06 relaxation and single point, in our DFT code, 3 runs (169 atoms): 22 to 32 s each on one H100.", "the whole cell's rough r²SCAN force constants, by finite differences, in our DFT code, 5 runs (169 atoms): 183 to 231 s each on one H100.", "single point with r²SCAN, then the RPA, in our DFT code, 4 runs (169 atoms): 93 to 99 s each on one H100."]}